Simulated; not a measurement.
{"series": "Si at the Σ5 (001) twist boundary of fcc metals", "what_changes": "the host", "about": "These values are gathered from the members' own records, and the series may have further members that aren't given here. A pair of members is compared in the methods that have both. The methods disagree on it if two put it in opposite orders, each by more than any stated margin, and it's otherwise too close to tell if one is within that margin. Signs are counted likewise. A percentage is null where the mean size is within the margin. Agreement between methods doesn't show that they're right.", "quantities": [{"quantity": "segregation energy, in eV: the guest's lowest form at the boundary less its lowest in the bulk, so negative where it's bound", "methods_and_checks": ["r²SCAN relaxations, from a learned potential's search, with the other methods as single points on those structures, scaled to their own lattices. They're at 0 K, with one guest in a small periodic cell. In our tests on 14 cases in metals, twice the area moved the lowest segregation energy by 0.04 eV on average (6% of the mean size, and at most 0.20 eV), and the change in the work of separation by 0.05 eV on average (5% of the mean size, and at most 0.39 eV). Harder searches on other potentials found a form over 0.05 eV lower, in the bulk or at the boundary, in none of 40 random cases, and on the faces in 1 of 40. This sort missed its lab check, of segregation energies in metals. Differences between guests' enthalpies in one metal were off by 0.43 eV, or 139% of their measured size. The median of three of our higher-energy boundaries stood for a polycrystal. Ours is the lowest site's energy at 0 K, while a measurement is made hot, and averages over many sites."], "members": [{"member": "Al", "r²SCAN": -0.28, "PBEsol": -0.2, "RPBE": -0.2}, {"member": "Cu", "r²SCAN": -0.14, "PBEsol": -0.15, "RPBE": -0.14}, {"member": "Rh", "r²SCAN": -0.56, "PBEsol": -0.57, "RPBE": -0.54}, {"member": "Ir", "r²SCAN": -0.76, "PBEsol": -0.77, "RPBE": -0.73}], "agreement": {"margin": 0.05, "all methods": {"on_each_member's_sign": {"agree": 4, "disagree": 0}, "on_each_pair's_order": {"agree": 5, "disagree": 0, "too_close_to_tell": 1}}, "PBEsol against r²SCAN": {"on_each_member's_sign": {"agree": 4, "disagree": 0}, "on_each_pair's_order": {"agree": 5, "disagree": 0, "too_close_to_tell": 1}, "mean_difference": 0.0125, "mean_absolute_difference_as_percent_of_the_mean_size": 6.3, "mean_absolute_difference_in_changes_between_members_as_percent_of_their_mean_size": 12.6}, "RPBE against r²SCAN": {"on_each_member's_sign": {"agree": 4, "disagree": 0}, "on_each_pair's_order": {"agree": 6, "disagree": 0}, "mean_difference": 0.0325, "mean_absolute_difference_as_percent_of_the_mean_size": 7.5, "mean_absolute_difference_in_changes_between_members_as_percent_of_their_mean_size": 11.7}}}, {"quantity": "change in the ideal work of separation, in eV for each guest, when the boundary is parted into two free faces, with the guest in its lowest form on or just under either face", "methods_and_checks": ["r²SCAN relaxations, from a learned potential's search, with the other methods as single points on those structures, scaled to their own lattices. They're at 0 K, with one guest in a small periodic cell. In our tests on 14 cases in metals, twice the area moved the lowest segregation energy by 0.04 eV on average (6% of the mean size, and at most 0.20 eV), and the change in the work of separation by 0.05 eV on average (5% of the mean size, and at most 0.39 eV). Harder searches on other potentials found a form over 0.05 eV lower, in the bulk or at the boundary, in none of 40 random cases, and on the faces in 1 of 40. This sort passed its lab check, of the sign of a guest's effect on cohesion in metals. Most of those measurements are loose, and the size of the change is unchecked."], "members": [{"member": "Al", "r²SCAN": -0.09, "PBEsol": 0.03, "RPBE": -0.11}, {"member": "Cu", "r²SCAN": -0.17, "PBEsol": -0.1, "RPBE": -0.04}, {"member": "Rh", "r²SCAN": -0.19, "PBEsol": -0.08, "RPBE": -0.06}, {"member": "Ir", "r²SCAN": -1.26, "PBEsol": -1.13, "RPBE": -1.07}], "agreement": {"margin": 0.05, "all methods": {"on_each_member's_sign": {"agree": 2, "disagree": 0, "too_close_to_tell": 2}, "on_each_pair's_order": {"agree": 3, "disagree": 1, "too_close_to_tell": 2}}, "PBEsol against r²SCAN": {"on_each_member's_sign": {"agree": 3, "disagree": 0, "too_close_to_tell": 1}, "on_each_pair's_order": {"agree": 5, "disagree": 0, "too_close_to_tell": 1}, "mean_difference": 0.108, "mean_absolute_difference_as_percent_of_the_mean_size": 25.1, "mean_absolute_difference_in_changes_between_members_as_percent_of_their_mean_size": 5.4}, "RPBE against r²SCAN": {"on_each_member's_sign": {"agree": 3, "disagree": 0, "too_close_to_tell": 1}, "on_each_pair's_order": {"agree": 3, "disagree": 1, "too_close_to_tell": 2}, "mean_difference": 0.107, "mean_absolute_difference_as_percent_of_the_mean_size": 27.5, "mean_absolute_difference_in_changes_between_members_as_percent_of_their_mean_size": 17.8}}}]}